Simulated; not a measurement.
{"property": "local vibrational modes of a defect", "host": "silicon", "formula": "Si", "defect": "an interstitial Fe paired with an interstitial H", "symbol": "Fe_i–H_i", "charge": "+2", "space_group_of_the_host": "Fd-3m", "series": ["Local modes of an interstitial H paired with another defect, in silicon", "Local modes of Fe_i–H_i in silicon, by charge", "Local modes of Fe_i–H_i(+2) across hosts"], "method": "Every value is calculated by DFT, and not measured, in the plane-wave PAW program VASP 6.6.1, and is in the meta-GGA r²SCAN unless it's under another method's name. The cell has 216 sites, on the lattice of r²SCAN in our DFT code, with one mean-value k-point, a cutoff of 500 eV and the PAW files Fe_pv, H_GW and Si. Its charge has a uniform background, and its forces no correction for that. Each run began with a rough one in PBEsol, from neutral atoms, whose mismatch in charge can set off a BRMIX warning there. The form and spin that it starts from were the lowest at this charge in HSE06, in a search of many sites, shapes and spins in our DFT code, in which this charge is stable for some Fermi levels. That leaves out states whose carrier spreads into the host's bands. Such a search misses a lower form in about 4% of cases. r²SCAN relaxed that start, and moved the light atom (H#1) by ±0.02 Å along three axes. The other force constants began as the perfect supercell's in r²SCAN, with guessed springs for new bonds. Those that a local mode needs were then calculated, by further moves along it, until at least 95% of it lay along calculated moves. That analysis is by our own code. To compare methods, r²SCAN, the screened hybrid HSE06 and the GGAs PBEsol and RPBE were each set to relax the defect in a cell of 64 sites with one k-point, and to move it there along the highest of those modes, up to three (only the highest of a degenerate set), allowing for a small change in their shape. All keep that one lattice. Each method's own would change its values. A stretch's anharmonic levels solve Schrödinger's equation on r²SCAN's curve along that mode alone. That leaves out its coupling to bends, rotation and the neighbours' own motion, which matters most for H between two atoms or in a strong hydrogen bond. There is no dispersion term, spin–orbit coupling, temperature or zero-point expansion of the lattice.", "lab_check": "For modes of H, r²SCAN passed a check against 43 measured lines, mostly stretches, in Si, Ge, III–V and II–VI compounds and oxides. Taking the anharmonic fundamental where one is given, it was 3.3% off on average and 12% at worst, and its changes between defects in one host were 15% off, with the right sign in all 61 that were over 3%. Ten of those stretches have only a harmonic value, which was 5% too high on average. With the same anharmonic shifts, HSE06 was about 4% off (mostly too high), PBEsol 6% (mostly too low) and RPBE 3%. Over both H and heavier atoms, 45 isotope shifts were 4.6% off. Most of the measured lines were read in abstracts, reviews and tables, and no mode in a gap of the host's bands was among them.", "known_error": "In four defects in silicon, a 2×2×2 k-mesh changed the local modes in this cell by at most 1.3%. But it changed the two of H beside Pt by 6% and 25%, and H beside Ag didn't converge on it, so a defect with a deep level and a soft bond can be much further off. Harder PAW files at 950 eV changed 115 defects' modes by 0.5% on average and 7% at most. Moving every atom changed three defects' by at most 0.2%. A mode near a band's edge can count as local in one cell and not in another, and one can be missed if it's weakly localised, above all in a gap, or if it lies mostly on a displaced neighbour. Under 1,000 cm⁻¹ HSE06's values, which come from its forces, are now and then rough. ", "definitions": "A local mode here lies outside the perfect crystal's phonon bands (over 1% above their top, or in a gap and 2.5% clear of them), and has at least 30% of its kinetic energy on the light atoms and their neighbours. The defect's other atoms may have modes of their own, which are given apart, and only where they were calculated and lie over 2% above the bands. The point group is that of the atoms within about 3 Å of the defect, to 0.05 Å. Modes that it makes degenerate are given as one, at their mean, since the cell's shape and its k-points can split them, and can lower the point group too. Wavenumbers are harmonic unless they're called anharmonic, and are for each element's commonest isotope. Whether a mode shows in infrared absorption or Raman scattering isn't calculated. A light atom's force constants and own wavenumbers are with every other atom held, along its three principal axes, and aren't lines of a spectrum. Its quartiles are those of the wavenumbers among which its kinetic energy along that axis is shared once all atoms move. Inside the host's bands these are rough, since they rest mostly on the perfect crystal's force constants, and are no sharp lines. A small v is a vacancy.", "notes": ["In the search this charge was stable over less than 0.15 eV of Fermi levels in HSE06 and not stable in r²SCAN, so it may not occur in equilibrium.", "The partly guessed force constants suggest a further mode above the host's bands, on the defect's other atoms. It wasn't calculated, and may be false."], "structure_in_r²SCAN": {"shape": "One H lies between the sites, with 2 Si at 1.59 to 1.60 Å. One Fe lies between the sites, with 10 Si at 2.41 to 2.82 Å. Those two atoms are 3.38 Å apart. Of the host's other atoms, these have drawn apart: Si–Si from 2.36 to 3.18 Å.", "point_group": "Cs", "atoms_Å": {"H#1": "0.000 0.000 0.000", "Si#2": "0.856 -1.036 -0.857", "Si#3": "-0.981 0.799 0.977", "Fe#4": "-0.759 3.205 0.756"}, "largest_force_left_eV/Å": 0.009}, "electrons_in_r²SCAN": {"net_spin_μB": 3, "moments_in_the_atoms'_spheres_μB": {"Fe#4": 2.53}, "least_gap_within_one_spin_at_the_k_point_eV": 0.46, "energies_of_other_net_spins_above_it_unrelaxed_with_64_sites_and_one_k_point_eV": {"1 μB": 0.56, "5 μB": 0.77}}, "top_of_the_host's_phonon_bands_in_r²SCAN": "519 cm⁻¹, from the force constants of a perfect cell of 216 sites.", "local_modes": [{"r²SCAN_wavenumber_cm⁻¹": 2014, "degeneracy": 1, "lies": "288% above the host's phonon bands", "motion": "H#1 moves to and fro between Si#2 and Si#3, lengthening one distance as it shortens the other: an asymmetric stretch.", "shares_of_its_kinetic_energy": {"H#1": 0.99}, "moves_for_a_longest_of_1": {"H#1": "-0.58 0.58 0.58"}, "changes_of_bonds_with_those_moves": {"H#1–Si#2": 1.01, "H#1–Si#3": -1.01}, "direction_of_H#1's_move": "0° from a ⟨111⟩ direction", "isotopes_in_r²SCAN": [{"change": "D in place of H at H#1", "wavenumber_cm⁻¹": 1433, "shift_cm⁻¹": -581.6, "ratio_of_H's_to_D's": 1.406}], "anharmonic_in_r²SCAN": {"fundamental_cm⁻¹": "not given, as the stretch pulls on the neighbours too hard for one coordinate to describe it, which makes its harmonic value rough too", "change_in_Si#2–H#1_in_Å_and_energy_in_eV": ["-0.330 1.039", "-0.165 0.217", "0.000 0.000", "0.165 0.215", "0.330 1.023"]}, "by_method_with_64_sites_and_one_k_point_cm⁻¹": {"r²SCAN": 2049, "HSE06": 2067, "PBEsol": 1936, "RPBE": 1985}, "methods'_range_as_%_of_their_mean": 6.5}], "light_atoms_in_r²SCAN": [{"atom": "H#1", "neighbours_Å": {"Si#2": 1.594, "Si#3": 1.599}, "angle_between_them_°": 169, "principal_axes": [{"axis": "-0.58 0.58 0.58", "force_constant_eV/Å²": 14.9, "own_wavenumber_cm⁻¹": 2004, "quartiles_cm⁻¹": [2010, 2010, 2010]}, {"axis": "-0.42 -0.81 0.40", "force_constant_eV/Å²": 0.78, "own_wavenumber_cm⁻¹": 458, "quartiles_cm⁻¹": [370, 500, 530]}, {"axis": "0.70 -0.01 0.71", "force_constant_eV/Å²": 0.43, "own_wavenumber_cm⁻¹": 340, "quartiles_cm⁻¹": [330, 340, 350]}], "harmonic_zero_point_energy_saved_by_D_meV": 50}], "bonds_by_method_with_64_sites_and_one_k_point_Å": {"mean from H#1 to Si#2 and Si#3": {"r²SCAN": 1.59, "HSE06": 1.589, "PBEsol": 1.612, "RPBE": 1.601}}, "host_crystal": {"primitive_cell_Å": ["0.0000 2.7221 -2.7221", "-2.7221 -2.7221 0.0000", "0.0000 2.7221 2.7221"], "supercell_matrices": {"216 sites": [[-3, -6, -3], [-3, 0, 3], [-3, 0, -3]], "64 sites": [[-2, -4, -2], [-2, 0, 2], [-2, 0, -2]]}}, "run_times": ["r²SCAN relaxation, force constants and local modes, in VASP, in the main cell (218 atoms): 16,260 s on 32 vCPUs (AMD EPYC).", "r²SCAN relaxation and displacements, in VASP, in the small cell (66 atoms): 974 s on 16 vCPUs (Intel Xeon).", "HSE06 relaxation and displacements, in VASP, in the small cell (66 atoms): 1,609 s on 32 vCPUs (AMD EPYC).", "PBEsol relaxation and displacements, in VASP, in the small cell (66 atoms): 257 s on 16 vCPUs (Intel Xeon).", "RPBE relaxation and displacements, in VASP, in the small cell (66 atoms): 211 s on 16 vCPUs (AMD EPYC).", "r²SCAN single point at another spin, in VASP, in the small cell, 2 runs (66 atoms): 103 to 118 s each on 16 vCPUs (AMD EPYC)."]}